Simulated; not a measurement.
{"material": "Cmc2₁ Si₂N₂O(110) on R-3c Cr₂O₃(01-12)", "family": "junctions of semiconductors and insulators", "design": {"substrate": "Cr2O3", "film": "Si2N2O", "fit": 1}, "method": "One abrupt interface between two stoichiometric slabs in vacuum, at 0 K, with the film strained to the substrate. Indices are on the axes of each space group's standard setting. Each crystal was relaxed beforehand in r²SCAN+rVV10 in VASP. The learned potential PET-MAD ranked its faces and endings, and with D3 chose the arrangement, and but for magnetic metals and some other magnets set the film's thinning and inner displacements and each slab's far face, which DFT holds as they are. r²SCAN+rVV10 in our DFT code (PAW, 480 eV, dipole correction) relaxed up to 6 Å on each side of the interface, and the same atoms of each slab alone, for up to three pairs of endings. The values are those of the pair with the highest work of separation less the cost of its two cuts, which is the potential's less what the bare slabs gain in DFT. Band edges are those of the unstrained bulk crystals in HSE06, plus any spin–orbit shift from r²SCAN in VASP, lined up by the atoms' potentials in each slab's middle, and followed to the interface along any field there.", "check_against_measurements": {"summary": "The valence offsets were compared with published measurements on 103 pairs, whatever face was measured, and the conduction offsets on 40, many of them derived from measured gaps. They were 0.91 and 0.93 eV off (root mean square). Half of the valence offsets were within 0.38 eV, but 19 missed by over 1 eV, and the worst by 3.9 eV. Sorted afterwards, those with a face that is said to be made neutral by a partly filled plane, or with a warning of a field, did no better than predicting no change, and those with a gap of over 6 eV were about 1.2 eV off. The work and the dipole are unchecked. About a fifth of the library was added after this comparison: most of its magnets, ordered alloys and semimetals, every crystal of over 24 atoms, and those with Pr, Nd or a noble gas.", "properties": {"valence offset": {"bar": "missed, with a mean error in a change of 0.92 eV, against a bar of 0.35 and 1.76 for predicting no change", "least_change_taken_as_resolved": "0.95 eV"}, "conduction offset": {"bar": "missed, with a mean error in a change of 0.70 eV, against a bar of 0.35 and 1.42 for predicting no change", "least_change_taken_as_resolved": "0.95 eV"}}}, "known_limit": "Our DFT code often warns that a k-mesh, which is shifted off Γ, lacks the crystal's symmetry. For 107 bulk crystals with that warning, the HSE06 gaps were within 0.1 eV of VASP's. Its effect on the slabs is untested.", "warnings": ["HSE06 can miss a magnet's gap by over 1 eV. It makes those of iron(III)'s and chromium(III)'s oxides too wide, and those of manganese(II)'s compounds too narrow.", "Nothing tests how far the two crystals would react in time, or whether this interface could be grown. Other faces, endings or oxygen contents can give very different values."], "substrate": {"formula": "Cr2O3", "space_group": "R-3c", "lattice_lengths_A": [4.943, 4.943, 13.626], "face": "(01-12)", "cells_in_the_ending": 1, "outer_planes_before_relaxing": "O₂, Cr₂ at 0.4 Å, O₂ at 1.1 Å, Cr₂ at 1.8 Å", "on_the_relaxed_bare_face": "each element's outermost atom lies at a depth of 0.0 Å for O and 0.5 Å for Cr", "space_group_note": "The group is that without the spins. The cell was relaxed in a magnetic order of lower symmetry.", "hse06_gap_eV": 4.54, "r2scan_rvv10_gap_without_spin_orbit_coupling_eV": 2.59, "spin_orbit_coupling_included": false, "bare_ionisation_energy_eV": 6.88, "bare_electron_affinity_eV": 2.33}, "film": {"formula": "Si2N2O", "space_group": "Cmc2_1", "lattice_lengths_A": [8.874, 5.489, 4.849], "face": "(110)", "cells_in_the_ending": 1, "outer_planes_before_relaxing": "SiN, O at 0.6 Å, N at 1.2 Å, Si₂ at 1.6 Å", "on_the_relaxed_bare_face": "each element's outermost atom lies at a depth of 0.0 Å for N, 0.4 Å for Si and 0.5 Å for O", "note": "The lattice lengths are the unstrained crystal's, and the bare levels the strained film's.", "hse06_gap_eV": 6.65, "r2scan_rvv10_gap_without_spin_orbit_coupling_eV": 5.54, "spin_orbit_coupling_included": false, "bare_ionisation_energy_eV": 7.96, "bare_electron_affinity_eV": 1.31}, "fit": "1 cell of Si₂N₂O(110) on 1 of Cr₂O₃(01-12), with [001] along [2-1-10], in 26.5 Å² and 90 atoms; the film is strained by +2.8% and +1.9% in the plane and −1.7% along its normal", "values": {"valence_offset_eV": -0.25, "conduction_offset_eV": 1.85, "work_of_separation_J_per_m2": 3.03, "shortest_distance_across_A": 1.68, "interface_dipole_eV": 0.83, "alignment": "straddling (type I), with the lower conduction edge in Cr₂O₃ and the higher valence edge in Cr₂O₃"}, "standard_errors": {}, "definitions": {"valence_offset_eV": "The film's valence edge less the substrate's.", "conduction_offset_eV": "The film's conduction edge less the substrate's.", "work_of_separation_J_per_m2": "The energy to part the interface into two relaxed slabs, with the film still strained.", "shortest_distance_across_A": "The shortest distance between an atom of the substrate and one of the film.", "interface_dipole_eV": "How far joining raises the film's levels against the substrate's, from where a common vacuum level puts them."}, "search": ["the learned potential PET-MAD, with D3's dispersion, relaxed 32 placings, and has a work of separation of 3.02 J/m² for this one", "Cr₂O₃ ends, before relaxing and in one cell of its face, in O₂, Cr₂ at 0.4 Å, O₂ at 1.1 Å, Cr₂ at 1.8 Å", "Si₂N₂O ends, before relaxing and in one cell of its face, in SiN, O at 0.6 Å, N at 1.2 Å, Si₂ at 1.6 Å", "the potential has no spin, and was given Ga in place of Cr"], "other_endings": [], "bonding": "shortest distance across 1.68 Å (Si–O, the film's atom first); contacts within 1.17 times their covalent radii and 0.7 Å of both atoms' shortest: Si–O 3.8 per nm² at 1.68 Å, N–Cr 3.8 per nm² at 1.97 Å, O–Cr 3.8 per nm² at 2.32 Å", "magnetism": ["bulk Cr₂O₃ is antiferromagnetic, with 2.8 µB on Cr, which came lowest from 10 collinear starts in VASP's r²SCAN before it was relaxed, by 23 meV for each magnetic atom; longer and non-collinear orders weren't tried, and the real crystal's may differ", "in our DFT code's spheres, which differ from VASP's, its magnetic atoms nearest the interface have 2.3 to 2.4 µB on Cr, against 2.3 µB on Cr at the bare face; inside the slab they have 2.3 to 2.4 µB on Cr", "Cr₂O₃'s cells are counted as magnetic ones, and its slab's moments needn't cancel", "with spins started as in the bulk, the joined cell has 0.0 µB, and its parts 0.0"], "moments_of_the_structures_atoms_bohr_magnetons": [-0.02, -0.02, -2.3, -2.3, -0.02, -0.02, 2.3, 2.3, 0.01, 0.01, -0.0, -0.0, -2.29, -2.29, 0.0, 0.0, 2.35, 2.35, 0.0, 0.0, -0.0, -0.0, -2.34, -2.34, 0.0, 0.0, 2.34, 2.34, -0.0, -0.0, 0.0, 0.0, -2.34, -2.34, 0.0, -0.0, 2.33, 2.33, 0.0, -0.0, 0.0, -0.01, -2.32, -2.3, 0.0, -0.0, 2.35, 2.3, -0.0, 0.03, -0.0, -0.0, -0.0, -0.0, 0.0, -0.0, -0.0, -0.0, 0.0, -0.0, 0.0, -0.0, 0.0, 0.0, 0.0, 0.0, 0.0, -0.0, -0.0, 0.0, 0.0, 0.0, 0.0, 0.0, 0.0, 0.0, 0.0, -0.0, 0.0, 0.0, -0.0, 0.0, 0.0, 0.0, 0.0, 0.0, 0.0, 0.0, 0.0, 0.0], "structure": {"cell_A": [[4.943, 0.0, 0.0], [0.0, 5.364, 0.0], [0.0, 0.0, 50.4]], "symbols": "O O Cr Cr O O Cr Cr O O O O Cr Cr O O Cr Cr O O O O Cr Cr O O Cr Cr O O O O Cr Cr O O Cr Cr O O O O Cr Cr O O Cr Cr O O N Si O N Si Si N O Si N N Si O N Si Si N O Si N N Si O N Si Si N O Si N N Si O N Si Si N O Si N", "substrate_atoms": 50, "positions_from_the_learned_potential_A": [[1.73, 1.16, 7.68], [0.75, 3.84, 7.68], [0.16, 0.25, 8.1], [2.32, 2.94, 8.1], [3.98, 1.76, 8.66], [3.43, 4.44, 8.66], [2.51, 0.57, 9.47], [4.91, 3.26, 9.47], [0.77, 5.18, 9.91], [1.7, 2.5, 9.91], [4.18, 3.41, 11.25], [3.24, 0.73, 11.25], [2.47, 2.64, 11.65], [0.0, 5.32, 11.65], [1.52, 4.1, 12.4], [0.95, 1.42, 12.4], [4.94, 2.98, 13.11], [2.47, 0.3, 13.11], [3.23, 2.12, 13.52], [4.18, 4.8, 13.52], [1.71, 0.31, 14.91], [0.76, 2.99, 14.91], [4.94, 4.81, 15.33], [2.47, 2.13, 15.33], [3.99, 1.01, 16.03], [3.42, 3.69, 16.03], [2.47, 5.26, 16.73], [4.94, 2.57, 16.73], [0.76, 4.39, 17.14], [1.71, 1.71, 17.14], [4.18, 2.59, 18.54], [3.23, 5.27, 18.54], [2.47, 1.73, 18.95], [4.94, 4.41, 18.95], [1.51, 3.24, 19.68], [0.97, 0.55, 19.7], [0.0, 2.05, 20.41], [2.46, 4.73, 20.44], [3.24, 1.27, 20.81], [4.18, 3.95, 20.78], [1.75, 4.83, 22.22], [0.79, 2.24, 22.17], [0.01, 4.12, 22.5], [2.51, 1.44, 22.58], [4.03, 0.22, 23.33], [3.53, 2.9, 23.37], [2.51, 4.51, 24.17], [0.11, 1.69, 23.94], [0.74, 3.64, 24.53], [1.75, 0.94, 24.32], [0.77, 5.21, 42.72], [2.26, 0.22, 42.27], [2.81, 1.73, 42.17], [3.25, 4.39, 41.62], [0.01, 4.64, 41.35], [2.46, 2.94, 41.08], [0.76, 3.14, 40.77], [0.14, 0.44, 40.16], [4.92, 2.0, 39.7], [3.23, 2.43, 39.62], [0.77, 2.15, 38.17], [2.44, 2.55, 38.09], [2.66, 4.07, 37.56], [3.23, 1.4, 37.04], [4.92, 1.65, 36.71], [2.45, 5.3, 36.5], [0.75, 0.19, 36.17], [0.19, 2.87, 35.66], [4.92, 4.4, 35.12], [3.23, 4.8, 35.04], [0.76, 4.54, 33.59], [2.45, 4.94, 33.51], [2.66, 1.11, 32.97], [3.23, 3.79, 32.45], [4.92, 4.04, 32.12], [2.45, 2.33, 31.91], [0.75, 2.58, 31.59], [0.19, 5.27, 31.07], [4.92, 1.43, 30.53], [3.24, 1.84, 30.46], [0.77, 1.53, 28.99], [2.45, 1.92, 28.92], [2.67, 3.43, 28.37], [3.24, 0.74, 27.93], [4.91, 0.97, 27.56], [2.49, 4.67, 27.31], [0.78, 4.9, 27.02], [0.1, 2.17, 26.43], [4.91, 3.77, 25.99], [3.31, 4.25, 25.89]], "relaxed_positions_A": [[1.73, 1.16, 7.68], [0.75, 3.84, 7.68], [0.16, 0.25, 8.1], [2.32, 2.94, 8.1], [3.98, 1.76, 8.66], [3.43, 4.44, 8.66], [2.51, 0.57, 9.47], [4.91, 3.26, 9.47], [0.77, 5.18, 9.91], [1.7, 2.5, 9.91], [4.18, 3.41, 11.25], [3.24, 0.73, 11.25], [2.47, 2.64, 11.65], [0.0, 5.32, 11.65], [1.52, 4.1, 12.4], [0.95, 1.42, 12.4], [4.94, 2.98, 13.11], [2.47, 0.3, 13.11], [3.23, 2.12, 13.52], [4.18, 4.8, 13.52], [1.71, 0.31, 14.91], [0.76, 2.99, 14.91], [4.94, 4.81, 15.33], [2.47, 2.13, 15.33], [3.99, 1.01, 16.03], [3.42, 3.69, 16.03], [2.47, 5.26, 16.73], [4.94, 2.57, 16.73], [0.76, 4.39, 17.14], [1.71, 1.71, 17.14], [4.18, 2.59, 18.54], [3.23, 5.27, 18.54], [2.47, 1.73, 18.95], [4.94, 4.41, 18.95], [1.52, 3.29, 19.65], [0.95, 0.61, 19.65], [-0.01, 2.17, 20.35], [2.46, 4.86, 20.35], [3.24, 1.31, 20.75], [4.18, 3.99, 20.76], [1.7, 4.87, 22.14], [0.74, 2.19, 22.18], [-0.02, 4.01, 22.55], [2.47, 1.32, 22.58], [4.01, 0.21, 23.27], [3.44, 2.88, 23.29], [2.48, 4.5, 23.99], [0.07, 1.72, 23.95], [0.7, 3.63, 24.43], [1.73, 0.91, 24.31], [0.71, 5.21, 42.61], [2.21, 0.23, 42.16], [2.75, 1.73, 42.05], [3.19, 4.39, 41.51], [-0.04, 4.65, 41.23], [2.4, 2.94, 40.96], [0.7, 3.15, 40.66], [0.09, 0.45, 40.05], [4.86, 2.0, 39.59], [3.18, 2.43, 39.51], [0.71, 2.15, 38.06], [2.39, 2.55, 37.98], [2.61, 4.08, 37.45], [3.17, 1.4, 36.93], [4.86, 1.65, 36.6], [2.39, 5.3, 36.39], [0.7, 0.19, 36.06], [0.14, 2.88, 35.54], [4.86, 4.41, 35.01], [3.18, 4.81, 34.92], [0.71, 4.54, 33.48], [2.39, 4.94, 33.39], [2.61, 1.11, 32.86], [3.17, 3.79, 32.34], [4.86, 4.05, 32.01], [2.39, 2.33, 31.8], [0.7, 2.59, 31.47], [0.14, 5.27, 30.95], [4.86, 1.44, 30.42], [3.18, 1.84, 30.34], [0.7, 1.54, 28.86], [2.39, 1.92, 28.81], [2.63, 3.43, 28.26], [3.17, 0.74, 27.8], [4.85, 0.95, 27.44], [2.43, 4.66, 27.19], [0.73, 4.86, 26.93], [0.04, 2.11, 26.24], [4.85, 3.75, 25.91], [3.25, 4.22, 25.78]], "largest_force_eV_per_A": 0.146}, "run_times": ["structure search with the learned potential PET-MAD and D3 (90 atoms): 219 s on 16 vCPUs (AMD EPYC).", "r²SCAN+rVV10 potentials and edges of a bulk crystal in our DFT code, 2 runs (10 atoms): 12 to 21 s each on 16 vCPUs (AMD EPYC).", "HSE06 band edges of a bulk crystal in our DFT code, 2 runs (10 atoms): 7 to 43 s each on 16 vCPUs (AMD EPYC, Intel Xeon).", "r²SCAN+rVV10 relaxation of a slab in our DFT code, 3 runs (40 to 90 atoms): 40 to 757 s each on 16 vCPUs (AMD EPYC).", "r²SCAN+rVV10 single point of a slab in our DFT code, 3 runs (40 to 90 atoms): 10 to 128 s each on 16 vCPUs (AMD EPYC)."]}